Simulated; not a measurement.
{"property": "nucleation of a metal on a surface: a small cluster, flat against heaped", "metal": "Ti", "atoms": 3, "substrate": "monolayer MoS₂", "series": ["Ti clusters on monolayer MoS₂, by the number of atoms", "Clusters of 3 atoms on monolayer MoS₂, by the metal", "Clusters of 3 Ti atoms, by the substrate"], "slab": "It's one free-standing layer. Its cell has 48 atoms.", "method": "Plane-wave PAW DFT, with a dipole correction, a 2×2 k-mesh and 0.03 eV of Gaussian smearing, from which the energies are extrapolated to none. r²SCAN+rVV10 (cutoff 450 eV) chose the structures. PBEsol (420 eV) and rev-vdW-DF2 (420 eV) relaxed those again wherever they give a value, with no wider search. Each of these has its own lattice constant. In the DFT code each final energy had a search for lower electronic states with collinear spins, which doesn't try every magnetic order. There is no spin–orbit, zero-point or thermal term, and no vibrations were calculated. The free atom is in each method's lowest state, which needn't be the real atom's.", "search": "The learned potentials PET-MAD-S v1.6.0 and PET-OMat-S v1.0.0 (with D3) and a third one relaxed 370 random, grown and altered starts, and any that split or came within 4.3 Å of its periodic image was dropped. r²SCAN+rVV10 at 450 eV on a 1×1 k-mesh shifted off Γ began to relax 13 of their low structures, and went on with 4, of which 2 had the full settings. A potential also chose some of the relaxations' steps, but every structure here ends on DFT's own forces (at most 0.06 eV/Å, or 0.08 in the other relaxed methods). In PBEsol and rev-vdW-DF2 the lone adatom is a lower one, at another site or spin than the one that is printed, from a separate search for its diffusion in the same cell. The clusters had no such search, so that is left out of the agreement on the binding's sign.", "definitions": "A cluster is heaped if an atom sits on top of others, or stands over 1.2 Å above one and clearly further from the slab, so an upright one counts. Any other is called flat, and can be tilted, puckered or even three-dimensional. Either may be a saddle. One under which a bond of the slab has parted counts apart, as reacted. Reactions, alloying and defects weren't searched for. But for their difference, the energies are of the lower of flat and heaped, and a positive binding is a gain.", "known_errors": "This method missed our own marks against measurements. In r²SCAN+rVV10, dimers' binding on metals had a median error of 47% (0.09 eV; always guessing the measured median gives 34%), too strong in 6 of 14, with the right sign in 10 of 11 changes over 0.1 eV. Lone atoms' binding, nearly all on metals, had a median error of 26% (0.53 eV; always guessing the measured median gives 15%), too strong in 21 of 26, with the right sign in 48 of 62 changes over 0.1 eV. Whether the flat cluster of six is the lower gave the observed wetting in 50 of 59 pairs, and wrongly said 'wets' in 9 and 'does not wet' in 0, while guessing that metals alone are wetted gets 50. No nitride, silica or passivated face was among these. A search of twice the effort from another seed, on 25 random pairs of this sort, ended over 0.1 eV lower for 8 of 129 structures and as much higher for 1 (by at most 1.2 eV, or 11% of that one's binding against free atoms). It found 6 forms that the first hadn't, and missed 3. With a denser mesh (and a metal one layer thicker) or a wider sheet, the binding per atom of 12 clusters of four against free atoms moved by at most 0.09 eV (2%). Heaped less flat moved by at most 0.11 eV (10% of its mean size), but for one case whose new search missed the lowest heap, by 2.0 eV.", "doubts": ["Some of these results are doubtful; see the notes after them."], "energies_eV": {"binding per atom, against lone adatoms": {"r²SCAN+rVV10": 1.11, "PBEsol": 1.39, "rev-vdW-DF2": 1.26}, "binding of the last atom, against a lone adatom": {"r²SCAN+rVV10": 2.4, "PBEsol": 2.98, "rev-vdW-DF2": 2.73}, "energy per atom over the bulk metal": {"r²SCAN+rVV10": 1.35, "PBEsol": 1.27, "rev-vdW-DF2": 1.29}, "binding per atom, against free atoms": {"r²SCAN+rVV10": 3.53, "PBEsol": 4.55, "rev-vdW-DF2": 4.09}}, "forms_not_found": {"heaped": "Of the heaped structures that r²SCAN+rVV10 followed, 1 became flat and 1 reacted with the surface."}, "reacted_over_the_lowest_intact_in_r²SCAN+rVV10_eV": -2.74, "structures_in_r²SCAN+rVV10": {"surface_cell_ang": [[12.69, 0.0], [6.34, 10.99]], "flat": {"shape": "planar", "raised_atoms": 0, "distances_between_neighbours_ang": [2.67, 2.67, 2.67], "each_atom's_nearest_in_the_slab_ang": ["S 2.26, S 2.26, S 2.55", "S 2.26, S 2.26, S 2.55", "S 2.26, S 2.26, S 2.55"], "heights_over_the_clean_slab's_highest_atom_but_H_ang": [1.5, 1.5, 1.5], "largest_move_of_a_slab_atom_but_H_ang": 0.24, "bader_charge_e": 2.85, "atoms'_Hirshfeld_moments_muB": [0.0, 0.0, 0.0], "moment_of_the_cell_muB": 0.0, "highest_filled_and_lowest_empty_level_on_the_mesh_from_the_vacuum_eV": [-4.12, -3.31], "binding_within_the_cluster_lifted_off_and_frozen_eV": 3.29, "binding_of_that_frozen_cluster_to_the_slab_eV": 7.3, "distance_to_its_periodic_image_ang": 10.0, "atoms_from_its_middle_ang": ["Ti 1.33 0.77 0.00", "Ti -1.34 0.77 0.00", "Ti 0.00 -1.54 0.00"], "nearest_slab_atoms_ang": ["S 1.74 -1.00 -1.34", "S 0.00 2.00 -1.34", "S -1.74 -1.00 -1.34", "S -3.13 1.81 -1.49", "S 0.00 -3.62 -1.49", "S 3.13 1.81 -1.49", "Mo -1.54 0.89 -3.08", "Mo 1.54 0.89 -3.07", "Mo 0.00 -1.77 -3.07"]}, "reacted": {"shape": "planar", "distances_between_neighbours_ang": [2.73, 2.73], "each_atom's_nearest_in_the_slab_ang": ["S 2.27, S 2.32, S 2.53, Mo 2.55", "S 2.24, S 2.24, S 2.41", "S 2.27, S 2.32, S 2.53, Mo 2.55"], "heights_over_the_clean_slab's_highest_atom_but_H_ang": [0.31, 1.03, 0.31], "slab_bonds_parted": {"Mo–S": 6}, "largest_move_of_a_slab_atom_but_H_ang": 2.4, "bader_charge_e": 4.19, "atoms'_Hirshfeld_moments_muB": [0.0, 0.0, 0.0], "moment_of_the_cell_muB": 0.0, "highest_filled_and_lowest_empty_level_on_the_mesh_from_the_vacuum_eV": [-5.43, -4.76], "distance_to_its_periodic_image_ang": 7.5, "atoms_from_its_middle_ang": ["Ti -1.39 -2.22 -0.24", "Ti 0.16 -0.09 0.48", "Ti 1.23 2.31 -0.24"], "nearest_slab_atoms_ang": ["S -1.03 -1.41 1.84", "S 0.70 1.60 1.84", "S 2.13 4.38 -0.76", "S -2.73 -4.03 -0.76", "S 2.03 -1.17 -0.60", "S 3.64 1.64 -0.57", "S 0.40 -3.97 -0.57", "Mo -2.72 -2.18 -2.42", "Mo 0.53 3.44 -2.42", "Mo 0.49 -2.18 -2.19", "Mo 2.13 0.67 -2.19", "Mo -0.98 0.56 -2.07", "S -4.12 -1.26 -0.69", "S -0.97 4.20 -0.69", "S -2.56 1.48 -0.55", "Mo 3.72 3.38 -2.27", "Mo -1.07 -4.91 -2.27"]}}, "lone_adatom": {"binding_against_the_free_atom_eV": {"r²SCAN+rVV10": 2.42, "PBEsol": 3.16, "rev-vdW-DF2": 2.83}, "in_r²SCAN+rVV10": {"each_atom's_nearest_in_the_slab_ang": ["S 2.33, S 2.33, S 2.34"], "heights_over_the_clean_slab's_highest_atom_but_H_ang": [1.42], "largest_move_of_a_slab_atom_but_H_ang": 0.12, "bader_charge_e": 1.23, "atoms'_Hirshfeld_moments_muB": [2.0], "moment_of_the_cell_muB": 4.0, "highest_filled_and_lowest_empty_level_on_the_mesh_from_the_vacuum_eV": [-3.83, -3.54]}}, "free_atom's_unpaired_electrons": {"r²SCAN+rVV10": 4.0, "PBEsol": 4.0, "rev-vdW-DF2": 3.5, "HSE06+D3(BJ)": 2.0}, "bulk_metal_cohesive_energy_eV": {"r²SCAN+rVV10": 4.87, "PBEsol": 5.82, "rev-vdW-DF2": 5.38}, "clean_slab_in_r²SCAN+rVV10": {"band_edges_from_the_vacuum_on_a_3x3_mesh_through_Gamma_eV": [-6.16, -4.39]}, "other_runs": "Those of the lone adatom, the clean slab and the other references are in this pair's record of two atoms, and each smaller cluster's in its own.", "notes_on_the_results": {"doubts": ["The lone adatom is only metastable. A separate search found one that stretches or opens a bond of the surface, and is more strongly bound by 0.70 eV in PBEsol (18% of its binding), 0.73 eV in rev-vdW-DF2 (20% of its binding) and 0.65 eV in r²SCAN+rVV10 (21% of its binding).", "With 2 and 3 Ti a reacted structure lies lower in r²SCAN+rVV10, so the intact ones that the energies use are only metastable."]}, "run_times": ["relaxations with a learned potential, and not DFT, 4 runs (51 atoms): 1 to 13 s each on one shared H100.", "search for a cluster's structures on the learned potential PET-MAD-S v1.6.0 (51 atoms): 198 s on 8 vCPUs (Intel Xeon).", "search for a cluster's structures on the learned potential PET-OMat-S v1.0.0 (51 atoms): 169 s on 8 vCPUs (AMD EPYC).", "r²SCAN+rVV10 points of a first look at a cluster, in the DFT code, 5 runs (51 atoms): 63 to 169 s each on 8 vCPUs (AMD EPYC, Intel Xeon).", "r²SCAN+rVV10 points of a first look at a cluster (first steps chosen on PET-MAD-S v1.6.0, corrected to them), in the DFT code, 3 runs (51 atoms): 161 to 261 s each on 8 vCPUs (AMD EPYC, Intel Xeon).", "r²SCAN+rVV10 points of a first look at a cluster (first steps chosen on PET-OMat-S v1.0.0, corrected to them), in the DFT code, 5 runs (51 atoms): 85 to 187 s each on 8 vCPUs (AMD EPYC).", "r²SCAN+rVV10 points that relax a cluster, in the DFT code, 2 runs (51 atoms): 14 to 78 s each on 8 vCPUs (AMD EPYC).", "r²SCAN+rVV10 points that relax a cluster (first steps chosen on PET-OMat-S v1.0.0, corrected to them), in the DFT code, 2 runs (51 atoms): 889 to 1,052 s each on 8 vCPUs (AMD EPYC).", "r²SCAN+rVV10 points that relax a cluster, with the search for lower states, in the DFT code, 2 runs (51 atoms): 276 to 527 s each on 16 vCPUs (AMD EPYC, Intel Xeon).", "PBEsol points that relax a cluster, with the search for lower states, in the DFT code (51 atoms): 113 s on 16 vCPUs (AMD EPYC).", "rev-vdW-DF2 points that relax a cluster, with the search for lower states, in the DFT code (51 atoms): 106 s on 16 vCPUs (AMD EPYC).", "r²SCAN+rVV10 single points of a cluster lifted off its slab, with the search for lower states, in the DFT code (3 atoms): 1,291 s on 8 vCPUs (Intel Xeon)."]}